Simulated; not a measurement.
{"series": "Adsorption of the fluoromethanes on hydroxylated monoclinic HfO₂(-111), with 2.3 terminal OH and 2.3 bridging OH per nm²", "what_changes": "the number of F", "about": "These values are gathered from the members' own records, and the series may have further members that aren't given here. A pair of members is compared in the methods that have both. The methods disagree on it if two put it in opposite orders, each by more than any stated margin, and it's otherwise too close to tell if one is within that margin. Signs are counted likewise. A percentage is null where the mean size is within the margin. Agreement between methods doesn't show that they're right.", "quantities": [{"quantity": "adsorption energy, in eV", "methods_and_checks": ["Plane-wave PAW DFT, with one adsorbate in a periodic slab's cell. A learned potential proposed the poses, r²SCAN+rVV10 relaxed the best, and the other functionals took its lowest structure, which they relaxed again on metals and left as it was elsewhere, so another form may be lower in them. Each value is for the lowest structure found in which the adsorbate stays whole, counted from the clean slab and the free adsorbate, and is negative for binding. A member that reacted in every start, or in effect in its lowest structure, is missing. Reactions weren't searched for and no barrier was calculated, so a member with no remark on a lower product may be only metastable too. Members can also differ in their cell, as each one's coverage shows, and unlike surfaces in their slab's thickness and in how fully they're ended."], "members": [{"member": "CH4", "note": "0.8 per nm²; C partly bonded to the surface's Hf at 3.14 Å; its class is unchecked against measurements", "r²SCAN+rVV10": -0.3, "rev-vdW-DF2": -0.21, "RPBE-D3": -0.25, "HSE06-D3": -0.31, "ωB97M-V": -0.31}, {"member": "CH3F", "note": "0.8 per nm²; F bonded to the surface's Hf at 2.33 Å; its class is unchecked against measurements", "r²SCAN+rVV10": -0.81, "rev-vdW-DF2": -0.64, "RPBE-D3": -0.53, "HSE06-D3": -0.7, "ωB97M-V": -0.82}, {"member": "CH2F2", "note": "0.8 per nm²; F bonded to the surface's Hf at 2.37 Å; its class is unchecked against measurements", "r²SCAN+rVV10": -0.77, "rev-vdW-DF2": -0.6, "RPBE-D3": -0.49, "HSE06-D3": -0.65, "ωB97M-V": -0.78}, {"member": "CHF3", "note": "0.8 per nm²; F bonded to the surface's Hf at 2.45 Å; its class is unchecked against measurements", "r²SCAN+rVV10": -0.68, "rev-vdW-DF2": -0.51, "RPBE-D3": -0.41, "HSE06-D3": -0.56, "ωB97M-V": -0.68}, {"member": "CF4", "note": "0.8 per nm²; F bonded to the surface's Hf at 2.60 Å; its class is unchecked against measurements", "r²SCAN+rVV10": -0.42, "rev-vdW-DF2": -0.24, "RPBE-D3": -0.12, "HSE06-D3": -0.27, "ωB97M-V": -0.4}], "agreement": {"margin": 0.05, "all methods": {"on_each_member's_sign": {"agree": 5, "disagree": 0}, "on_each_pair's_order": {"agree": 8, "disagree": 1, "too_close_to_tell": 1}}, "rev-vdW-DF2 against r²SCAN+rVV10": {"on_each_member's_sign": {"agree": 5, "disagree": 0}, "on_each_pair's_order": {"agree": 8, "disagree": 0, "too_close_to_tell": 2}, "mean_difference": 0.156, "mean_absolute_difference_as_percent_of_the_mean_size": 26.2, "mean_absolute_difference_in_changes_between_members_as_percent_of_their_mean_size": 13.1}, "RPBE-D3 against r²SCAN+rVV10": {"on_each_member's_sign": {"agree": 5, "disagree": 0}, "on_each_pair's_order": {"agree": 8, "disagree": 1, "too_close_to_tell": 1}, "mean_difference": 0.236, "mean_absolute_difference_as_percent_of_the_mean_size": 39.6, "mean_absolute_difference_in_changes_between_members_as_percent_of_their_mean_size": 37.2}, "HSE06-D3 against r²SCAN+rVV10": {"on_each_member's_sign": {"agree": 5, "disagree": 0}, "on_each_pair's_order": {"agree": 8, "disagree": 0, "too_close_to_tell": 2}, "mean_difference": 0.098, "mean_absolute_difference_as_percent_of_the_mean_size": 17.1, "mean_absolute_difference_in_changes_between_members_as_percent_of_their_mean_size": 24.1}, "ωB97M-V against r²SCAN+rVV10": {"on_each_member's_sign": {"agree": 5, "disagree": 0}, "on_each_pair's_order": {"agree": 9, "disagree": 0, "too_close_to_tell": 1}, "mean_difference": -0.002, "mean_absolute_difference_as_percent_of_the_mean_size": 1.7, "mean_absolute_difference_in_changes_between_members_as_percent_of_their_mean_size": 5.1}}}]}